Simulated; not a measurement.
{"property": "nucleation of a metal on a surface: a small cluster, flat against heaped", "metal": "Pt", "atoms": 4, "substrate": "bare WC(0001), ending in W", "series": ["Pt clusters on bare WC(0001), ending in W, by the number of atoms", "Clusters of 4 atoms on bare WC(0001), ending in W, by the metal", "Clusters of 4 Pt atoms, by the substrate"], "slab": "The slab was cut from the bulk crystal, with 7 atomic layers, and W outermost on both sides. The lowest 3 are held at the bulk's places. Its cell has 84 atoms.", "method": "Plane-wave PAW DFT, with a dipole correction, a 3×3 k-mesh and 0.15 eV of Gaussian smearing, from which the energies are extrapolated to none. r²SCAN+rVV10 (cutoff 570 eV) chose the structures. RPBE (420 eV) and PBEsol (420 eV) relaxed those again wherever they give a value, with no wider search. All are on r²SCAN+rVV10's lattice. In the DFT code each final energy had a search for lower electronic states with collinear spins, which doesn't try every magnetic order. There is no spin–orbit, zero-point or thermal term, and no vibrations were calculated. The free atom is in each method's lowest state, which needn't be the real atom's.", "search": "The learned potentials PET-MAD-S v1.6.0 and PET-OMat-S v1.0.0 (with D3) and a third one relaxed 450 random, grown and altered starts, and any that split or came within 4.3 Å of its periodic image was dropped. r²SCAN+rVV10 at 450 eV on a 2×2 k-mesh shifted off Γ began to relax 19 of their low structures, and went on with 4, of which 2 had the full settings. A potential also chose some of the relaxations' steps, but every structure here ends on DFT's own forces (at most 0.06 eV/Å, or 0.08 in the other relaxed methods).", "definitions": "A cluster is heaped if an atom sits on top of others, or stands over 1.2 Å above one and clearly further from the slab, so an upright one counts. Any other is called flat, and can be tilted, puckered or even three-dimensional. Either may be a saddle. One under which a bond of the slab has parted counts apart, as reacted. Reactions, alloying and defects weren't searched for. But for their difference, the energies are of the lower of flat and heaped, and a positive binding is a gain.", "known_errors": "This method missed our own marks against measurements. In r²SCAN+rVV10, dimers' binding on metals had a median error of 47% (0.09 eV; always guessing the measured median gives 34%), too strong in 6 of 14, with the right sign in 10 of 11 changes over 0.1 eV. Lone atoms' binding, nearly all on metals, had a median error of 26% (0.53 eV; always guessing the measured median gives 15%), too strong in 21 of 26, with the right sign in 48 of 62 changes over 0.1 eV. Whether the flat cluster of six is the lower gave the observed wetting in 50 of 59 pairs, and wrongly said 'wets' in 9 and 'does not wet' in 0, while guessing that metals alone are wetted gets 50. No nitride, silica or passivated face was among these. A search of twice the effort from another seed, on 25 random pairs of this sort, ended over 0.1 eV lower for 8 of 129 structures and as much higher for 1 (by at most 1.2 eV, or 11% of that one's binding against free atoms). It found 6 forms that the first hadn't, and missed 3. With a denser mesh (and a metal one layer thicker) or a wider sheet, the binding per atom of 12 clusters of four against free atoms moved by at most 0.09 eV (2%). Heaped less flat moved by at most 0.11 eV (10% of its mean size), but for one case whose new search missed the lowest heap, by 2.0 eV.", "doubts": ["Some of these results are doubtful; see the notes after them."], "energies_eV": {"heaped less flat, for the whole cluster (positive if flat is lower)": {"r²SCAN+rVV10": 1.8, "RPBE": 1.48, "PBEsol": 1.64}, "binding per atom, against lone adatoms": {"r²SCAN+rVV10": 0.11, "RPBE": 0.02, "PBEsol": 0.12}, "binding of the last atom, against a lone adatom": {"r²SCAN+rVV10": 0.2, "RPBE": 0.06, "PBEsol": 0.19}, "energy per atom over the bulk metal": {"r²SCAN+rVV10": -0.7, "RPBE": -0.88, "PBEsol": -0.67}, "binding per atom, against free atoms": {"r²SCAN+rVV10": 6.81, "RPBE": 5.71, "PBEsol": 7.08}, "binding against two clusters, of 2 and 2 atoms": {"r²SCAN+rVV10": 0.36, "RPBE": 0.2, "PBEsol": 0.35}}, "agreement_on_the_sign": {"heaped less flat, for the whole cluster (positive if flat is lower)": "all 3 methods agree", "binding per atom, against lone adatoms": "too close to tell, as a value is within 0.04 eV of zero"}, "structures_in_r²SCAN+rVV10": {"surface_cell_ang": [[10.07, 0.0], [-5.04, 8.72]], "flat": {"shape": "a line", "raised_atoms": 0, "distances_between_neighbours_ang": [2.78, 2.85, 2.85], "each_atom's_nearest_in_the_slab_ang": ["W 2.53, W 2.53, W 2.66", "W 2.58, W 2.59, W 2.65", "W 2.58, W 2.59, W 2.65", "W 2.53, W 2.53, W 2.66"], "heights_over_the_clean_slab's_highest_atom_but_H_ang": [1.93, 1.99, 1.99, 1.93], "largest_move_of_a_slab_atom_but_H_ang": 0.09, "bader_charge_e": -2.88, "atoms'_Hirshfeld_moments_muB": [0.0, 0.0, 0.0, 0.0], "moment_of_the_cell_muB": 0.0, "work_function_eV": 4.03, "binding_within_the_cluster_lifted_off_and_frozen_eV": 5.95, "binding_of_that_frozen_cluster_to_the_slab_eV": 21.31, "distance_to_its_periodic_image_ang": 5.0, "atoms_from_its_middle_ang": ["Pt -3.68 2.11 -0.03", "Pt -1.20 0.71 0.03", "Pt 1.21 -0.69 0.03", "Pt 3.67 -2.13 -0.03"], "nearest_slab_atoms_ang": ["W -2.98 0.61 -1.94", "W 2.02 -2.27 -1.94", "W 4.61 -0.76 -1.93", "W -2.96 3.61 -1.93", "W -0.40 2.19 -1.93", "W 2.10 0.75 -1.93", "W -0.48 -0.83 -1.94", "W 4.61 -3.72 -1.95", "W -5.52 2.14 -1.95", "C 3.74 -2.24 -3.30", "C -3.81 2.12 -3.30", "C -1.29 0.67 -3.30", "C 1.22 -0.78 -3.30"]}, "heaped": {"shape": "three-dimensional", "raised_atoms": 1, "distances_between_neighbours_ang": [2.59, 2.59, 2.59, 3.02, 3.02, 3.02], "each_atom's_nearest_in_the_slab_ang": ["W 2.57, W 2.57, W 2.59", "W 2.57, W 2.57, W 2.59", "W 3.83", "W 2.57, W 2.57, W 2.59"], "heights_over_the_clean_slab's_highest_atom_but_H_ang": [1.95, 1.95, 3.86, 1.95], "largest_move_of_a_slab_atom_but_H_ang": 0.07, "bader_charge_e": -2.31, "atoms'_Hirshfeld_moments_muB": [0.0, 0.0, 0.0, 0.0], "moment_of_the_cell_muB": 0.0, "work_function_eV": 4.73, "binding_within_the_cluster_lifted_off_and_frozen_eV": 9.73, "binding_of_that_frozen_cluster_to_the_slab_eV": 15.73, "distance_to_its_periodic_image_ang": 7.6, "atoms_from_its_middle_ang": ["Pt -0.87 1.51 -0.48", "Pt 1.74 0.00 -0.48", "Pt 0.00 0.00 1.43", "Pt -0.87 -1.51 -0.48"], "nearest_slab_atoms_ang": ["W -2.57 -1.49 -2.40", "W -0.01 -2.97 -2.40", "W -0.01 2.97 -2.40", "W 2.58 1.48 -2.40", "W -2.57 1.49 -2.40", "W 2.58 -1.48 -2.40", "W 0.00 0.00 -2.40", "C -0.84 -1.46 -3.77", "C -0.84 1.46 -3.77", "C 1.69 0.00 -3.77"]}}, "lone_adatom": {"binding_against_the_free_atom_eV": {"r²SCAN+rVV10": 6.7, "RPBE": 5.69, "PBEsol": 6.97}, "in_r²SCAN+rVV10": {"each_atom's_nearest_in_the_slab_ang": ["W 2.56, W 2.56, W 2.56"], "heights_over_the_clean_slab's_highest_atom_but_H_ang": [1.92], "largest_move_of_a_slab_atom_but_H_ang": 0.06, "bader_charge_e": -0.77, "atoms'_Hirshfeld_moments_muB": [0.0], "moment_of_the_cell_muB": 0.0, "work_function_eV": 4.68}}, "free_atom's_unpaired_electrons": {"r²SCAN+rVV10": 2.0, "RPBE": 2.0, "PBEsol": 2.0}, "bulk_metal_cohesive_energy_eV": {"r²SCAN+rVV10": 6.11, "RPBE": 4.83, "PBEsol": 6.41}, "clean_slab_in_r²SCAN+rVV10": {"work_function_eV": 5.18}, "other_runs": "Those of the lone adatom, the clean slab and the other references are in this pair's record of two atoms, and each smaller cluster's in its own.", "notes_on_the_results": {"doubts": ["With 4 Pt a learned potential gave a lower structure that came too near its periodic image, such as an endless chain, so a larger cell may hold a lower and longer shape.", "The program questioned the state or energy of the free atom in PBEsol (fractionally_occupied_shell)."]}, "run_times": ["relaxations with a learned potential, and not DFT, 5 runs (88 atoms): 1 to 14 s each on one shared H100.", "search for a cluster's structures on the learned potential PET-MAD-S v1.6.0 (88 atoms): 288 s on 8 vCPUs (Intel Xeon).", "search for a cluster's structures on the learned potential PET-OMat-S v1.0.0 (88 atoms): 219 s on 8 vCPUs (Intel Xeon).", "r²SCAN+rVV10 points of a first look at a cluster, in the DFT code, 11 runs (88 atoms): 59 to 204 s each on 8 vCPUs (AMD EPYC, AMD EPYC 9755, Intel Xeon).", "r²SCAN+rVV10 points of a first look at a cluster (first steps chosen on PET-MAD-S v1.6.0, corrected to them), in the DFT code, 4 runs (88 atoms): 88 to 125 s each on 8 vCPUs (AMD EPYC, AMD EPYC 9755, Intel Xeon).", "r²SCAN+rVV10 points of a first look at a cluster (first steps chosen on PET-OMat-S v1.0.0, corrected to them), in the DFT code, 4 runs (88 atoms): 71 to 233 s each on 8 vCPUs (AMD EPYC, AMD EPYC 9755, Intel Xeon).", "r²SCAN+rVV10 points that relax a cluster (first steps chosen on PET-MAD-S v1.6.0, corrected to them), in the DFT code (88 atoms): 135 s on 8 vCPUs (Intel Xeon).", "r²SCAN+rVV10 points that relax a cluster, with the search for lower states (first steps chosen on PET-MAD-S v1.6.0, corrected to them), in the DFT code, 2 runs (88 atoms): 1,024 to 1,169 s each on 16 vCPUs (AMD EPYC 9755, Intel Xeon).", "RPBE points that relax a cluster, with the search for lower states (first steps chosen on PET-MAD-S v1.6.0, corrected to them), in the DFT code, 2 runs (88 atoms): 172 to 415 s each on 16 vCPUs (AMD EPYC, Intel Xeon).", "PBEsol points that relax a cluster, with the search for lower states (first steps chosen on PET-MAD-S v1.6.0, corrected to them), in the DFT code, 2 runs (88 atoms): 347 to 437 s each on 16 vCPUs (Intel Xeon, Intel Xeon 6975P-C).", "r²SCAN+rVV10 single points of a cluster lifted off its slab, with the search for lower states, in the DFT code, 2 runs (4 atoms): 296 to 1,696 s each on 8 vCPUs (AMD EPYC, Intel Xeon)."]}